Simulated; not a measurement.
{"series": "Pairs of an interstitial H with a defect on a site of P in zinc-blende GaP, at the charge +2", "what_changes": "the partner", "about": "These values are gathered from the members' own records, and the series may have further members that aren't given here. A pair of members is compared in the methods that have both. The methods disagree on it if two put it in opposite orders, each by more than any stated margin, and it's otherwise too close to tell if one is within that margin. Signs are counted likewise. A percentage is null where the mean size is within the margin. Agreement between methods doesn't show that they're right.", "quantities": [{"quantity": "the relaxation volume with the Fermi level tied to the conduction band's edge, in Å³", "methods_and_checks": ["Plane-wave PAW DFT, from supercells' stresses, with each method on its own lattice. Against measurements, and as a share of their mean size, HSE06 missed the volumes of 12 dopants in Si, Ge, GaAs and diamond by 20% on average, the pressure shifts of 16 levels in Si, Ge, GaAs and InP by 19%, and the traceless dipoles of 6 defects in Si and diamond by 26%, with every clear sign right. Most of those levels' shifts are largely the band's own. No other host was checked, and so no oxide or nitride."], "members": [{"member": "O on a site of P", "HSE06": 3.6, "DD-r²SCAN": 3.4, "r²SCAN": 3.4}, {"member": "S on a site of P", "note": "In the search this pair lay above its separated parts at every Fermi level, so it isn't bound, and would last only while they can't move.", "HSE06": 8.6, "DD-r²SCAN": 8.8, "r²SCAN": 8.9}, {"member": "a vacancy of P", "HSE06": 4.6, "DD-r²SCAN": 4.2, "r²SCAN": 3.9}], "agreement": {"margin": 0.7, "all methods": {"on_each_member's_sign": {"agree": 3, "disagree": 0}, "on_each_pair's_order": {"agree": 2, "disagree": 0, "too_close_to_tell": 1}}, "DD-r²SCAN against HSE06": {"on_each_member's_sign": {"agree": 3, "disagree": 0}, "on_each_pair's_order": {"agree": 3, "disagree": 0}, "mean_difference": -0.133, "mean_absolute_difference_as_percent_of_the_mean_size": 4.8, "mean_absolute_difference_in_changes_between_members_as_percent_of_their_mean_size": 12.0}, "r²SCAN against HSE06": {"on_each_member's_sign": {"agree": 3, "disagree": 0}, "on_each_pair's_order": {"agree": 2, "disagree": 0, "too_close_to_tell": 1}, "mean_difference": -0.2, "mean_absolute_difference_as_percent_of_the_mean_size": 7.1, "mean_absolute_difference_in_changes_between_members_as_percent_of_their_mean_size": 20.0}}}]}